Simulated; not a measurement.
{"material": "P4/nmm ZrS(001) on P-31m Li₂ZrF₆(20-21)", "family": "metals on semiconductors and insulators", "design": {"substrate": "Li2ZrF6", "film": "ZrS", "fit": 1}, "method": "One abrupt interface between two stoichiometric slabs in vacuum, at 0 K, with the film strained to the substrate. Indices are on the axes of each space group's standard setting. Each crystal was relaxed beforehand in r²SCAN+rVV10 in VASP. The learned potential PET-MAD ranked its faces and endings, and with D3 chose the arrangement, and but for magnetic metals and some other magnets set the film's thinning and inner displacements and each slab's far face, which DFT holds as they are. r²SCAN+rVV10 in our DFT code (PAW, 480 eV, dipole correction) relaxed up to 6 Å on each side of the interface, and the same atoms of each slab alone, for up to three pairs of endings. The values are those of the pair with the highest work of separation less the cost of its two cuts, which is the potential's less what the bare slabs gain in DFT. Band edges are those of the unstrained bulk crystals in HSE06, plus any spin–orbit shift from r²SCAN in VASP, lined up by the atoms' potentials in each slab's middle, and followed to the interface along any field there.", "check_against_measurements": {"summary": "The barriers were compared with published measurements on 249 pairs, whatever face was measured and with a pair's two barriers related by its measured gap, and were 0.45 eV off for electrons and 0.53 for holes (root mean square), with the largest misses on wide gaps. Their differences between two substrates under one metal beat predicting none, though for electrons only narrowly without the gaps of over 5 eV, but those between two metals on one substrate didn't: they were 0.44 eV off against 0.38, though 70% of those measured at 0.2 eV or more had the right sign. The works were compared with those of 62 pairs, mostly from liquid drops on ceramics or glass and then raised by 28% (the median by which the solid metals' calculated surface energies exceed their liquids' measured surface tensions), and were 0.76 J/m² too high on average, most of all on nitrides, SiC and diamond, and their differences were worse than predicting none (1.04 against 0.54 J/m²). The dipole is unchecked. Where two metals' barriers were calculated to differ by 0.65 eV or more, the measured difference was typically a third of that, so a ranking of metals is the calculation's, and may not hold in real contacts. The 25 electron barriers that were calculated at 0.6 eV or less, with 1.5 eV or more for holes, were 0.5 eV too low on average. About a fifth of the library was added after this comparison: most of its magnets, ordered alloys and semimetals, every crystal of over 24 atoms, and those with Pr, Nd or a noble gas. Eleven electron barriers with those metals, seven of them Cr's, were then 0.77 eV off, or 0.43 without Cr on BN, which was 2.2 eV too low. Three more were stopped unfinished.", "properties": {"electron barrier": {"bar": "missed, with an error in a change of substrate of 0.63 eV, against a bar of 0.40 and 1.31 for predicting no change", "least_change_taken_as_resolved": "0.65 eV"}, "hole barrier": {"bar": "missed, with an error in a change of substrate of 0.80 eV, against a bar of 0.40 and 1.71 for predicting no change", "least_change_taken_as_resolved": "0.8 eV"}}, "failed": {"a barrier's change between two metals on one substrate": "an error of 0.44 eV, against a bar of 0.40 and 0.38 for predicting no change", "work of separation": "an error in a change of 1.04 J/m², against a bar of 0.45 and 0.54 for predicting no change"}}, "known_limit": "Against measurements of liquid metals on crystals with a gap, this method's works of separation did worse than predicting no change. They are those of ideal, clean faces, and can be many times the measured ones, above all on diamond, SiC and nitrides.", "warnings": ["Nothing tests how far the two crystals would react in time, or whether this interface could be grown. Other faces, endings or oxygen contents can give very different values."], "caution": "Some of these results are doubtful; see the notes after them.", "substrate": {"formula": "Li2ZrF6", "space_group": "P-31m", "lattice_lengths_A": [4.905, 4.905, 4.611], "face": "(20-21)", "cells_in_the_ending": 1, "outer_planes_before_relaxing": "F, F₂ at 1.1 Å, Li at 1.5 Å, ZrF at 1.9 Å", "on_the_relaxed_bare_face": "each element's outermost atom lies at a depth of 0.0 Å for F, 1.5 Å for Li and 1.6 Å for Zr", "hse06_gap_eV": 8.98, "r2scan_rvv10_gap_without_spin_orbit_coupling_eV": 7.45, "spin_orbit_coupling_included": true, "bare_ionisation_energy_eV": 11.63, "bare_electron_affinity_eV": 2.64}, "film": {"formula": "ZrS", "space_group": "P4/nmm", "lattice_lengths_A": [3.592, 3.592, 5.526], "face": "(001)", "cells_in_the_ending": 1, "outer_planes_before_relaxing": "S, Zr at 0.6 Å, Zr at 2.7 Å", "on_the_relaxed_bare_face": "each element's outermost atom lies at a depth of 0.0 Å for S and 0.7 Å for Zr", "note": "The lattice lengths are the unstrained crystal's, and the bare levels the strained film's.", "bare_work_function_eV": 3.35}, "fit": "8 cells of ZrS(001) on 2 of Li₂ZrF₆(20-21), with [110] along [1-210], in 99.6 Å² and 276 atoms; the film is strained by −0.1% and −3.4% in the plane and +2.6% along its normal", "values": {"electron_barrier_eV": 0.93, "hole_barrier_eV": 8.05, "work_of_separation_J_per_m2": 0.32, "shortest_distance_across_A": 2.31, "interface_dipole_eV": -0.22}, "standard_errors": {}, "definitions": {"electron_barrier_eV": "The substrate's conduction edge less the Fermi level.", "hole_barrier_eV": "The Fermi level less the substrate's valence edge.", "work_of_separation_J_per_m2": "The energy to part the interface into two relaxed slabs, with the film still strained.", "shortest_distance_across_A": "The shortest distance between an atom of the substrate and one of the film.", "interface_dipole_eV": "How far joining raises the film's levels against the substrate's, from where a common vacuum level puts them."}, "search": ["the learned potential PET-MAD, with D3's dispersion, relaxed 32 placings, and has a work of separation of 0.49 J/m² for this one", "Li₂ZrF₆ ends, before relaxing and in one cell of its face, in F, F₂ at 1.1 Å, Li at 1.5 Å, ZrF at 1.9 Å", "ZrS ends, before relaxing and in one cell of its face, in S, Zr at 0.6 Å, Zr at 2.7 Å"], "other_endings": [], "bonding": "shortest distance across 2.31 Å (Zr–F, the film's atom first); contacts within 1.17 times their covalent radii and 0.7 Å of both atoms' shortest: Zr–F 3.0 per nm² at 2.31–2.66 Å", "structure": {"cell_A": [[4.905, 0.0, 0.0], [0.0, 20.305, 0.0], [0.0, 0.0, 51.2]], "symbols": "F F F Li Zr F Li F F F F Li F Zr F Li F F F F Li F Zr F Li F F F F Li F Zr F Li F F F F Li F Zr F Li F F F F Li F Zr F Li F F F F Li F Zr F Li F F F F Li F Zr F Li F F F F Li F Zr F Li F F F F Li F Zr Li F F F F F F Li Zr F Li F F F F Li F Zr F Li F F F F Li F Zr F Li F F F F Li F Zr F Li F F F F Li F Zr F Li F F F F Li F Zr F Li F F F F Li F Zr F Li F F F F Li F Zr F Li F F F F Li F Zr F Li F F F F Li F Zr Li F F F S Zr Zr S S Zr Zr S S Zr Zr S S Zr Zr S S Zr Zr S S Zr Zr S S Zr Zr S S Zr Zr S S Zr Zr S S Zr Zr S S Zr Zr S S Zr Zr S S Zr Zr S S Zr Zr S S Zr Zr S S Zr Zr S S Zr Zr S S Zr Zr S S Zr Zr S S Zr Zr S S Zr Zr S S Zr Zr S S Zr Zr S S Zr Zr S", "substrate_atoms": 180, "positions_from_the_learned_potential_A": [[3.27, 9.66, 6.85], [1.3, 7.78, 7.76], [3.27, 0.54, 8.11], [4.77, 6.81, 8.41], [2.28, 9.38, 8.46], [3.38, 5.54, 8.75], [2.28, 1.68, 9.08], [3.89, 8.28, 9.15], [0.67, 0.93, 9.36], [1.66, 3.46, 9.62], [0.84, 6.21, 9.97], [0.04, 2.39, 10.37], [1.55, 8.88, 10.37], [2.47, 5.14, 10.48], [3.23, 1.49, 10.72], [4.87, 7.9, 10.84], [4.09, 4.01, 10.98], [3.26, 6.78, 11.32], [4.06, 9.46, 11.71], [0.82, 2.03, 12.02], [2.41, 8.42, 12.08], [1.65, 4.62, 12.26], [2.46, 0.94, 12.52], [0.79, 7.4, 12.63], [0.0, 3.66, 12.81], [1.64, 10.02, 12.99], [3.27, 2.62, 13.28], [4.09, 5.24, 13.64], [3.27, 7.99, 13.93], [2.45, 4.23, 14.1], [1.63, 0.46, 14.28], [0.0, 6.91, 14.42], [0.82, 3.21, 14.57], [2.45, 9.6, 14.75], [1.64, 5.83, 14.92], [0.82, 8.59, 15.21], [4.09, 1.05, 15.56], [3.27, 3.81, 15.86], [2.45, 0.04, 16.03], [4.09, 6.43, 16.21], [0.0, 2.73, 16.35], [3.27, 9.18, 16.5], [2.45, 5.41, 16.67], [1.64, 1.65, 16.85], [0.82, 4.4, 17.14], [1.63, 7.02, 17.49], [0.82, 9.77, 17.78], [0.0, 6.0, 17.96], [4.09, 2.24, 18.14], [2.45, 8.69, 18.28], [3.27, 4.99, 18.43], [2.45, 1.23, 18.6], [4.09, 7.61, 18.78], [0.82, 0.21, 19.07], [1.63, 2.83, 19.42], [0.82, 5.58, 19.71], [0.0, 1.82, 19.89], [1.63, 8.2, 20.07], [2.45, 4.5, 20.21], [3.27, 0.8, 20.36], [4.91, 7.19, 20.53], [4.09, 3.42, 20.71], [3.27, 6.18, 21.0], [4.08, 8.81, 21.38], [0.8, 1.36, 21.68], [2.46, 7.78, 21.72], [1.65, 4.0, 22.02], [2.45, 0.31, 22.1], [0.85, 6.81, 22.31], [0.01, 3.01, 22.42], [1.63, 9.38, 22.59], [3.3, 1.93, 22.92], [4.15, 4.62, 23.28], [3.33, 7.38, 23.64], [2.5, 3.56, 23.65], [4.14, 9.91, 23.9], [0.06, 6.27, 24.07], [0.89, 2.56, 24.25], [2.49, 8.98, 24.17], [1.73, 5.24, 24.53], [0.89, 7.92, 24.98], [4.2, 0.42, 25.52], [3.4, 3.11, 25.31], [0.23, 9.6, 25.44], [4.12, 5.83, 25.84], [0.15, 2.24, 26.07], [2.71, 4.69, 26.08], [1.57, 0.94, 26.73], [1.21, 3.81, 26.63], [4.01, 2.84, 27.73], [0.82, 19.81, 6.85], [3.75, 17.94, 7.76], [0.82, 10.7, 8.11], [2.31, 16.96, 8.41], [4.73, 19.53, 8.46], [0.93, 15.69, 8.75], [4.74, 11.83, 9.08], [1.44, 18.43, 9.15], [3.12, 11.08, 9.36], [4.11, 13.61, 9.62], [3.29, 16.36, 9.97], [2.49, 12.54, 10.37], [4.0, 19.03, 10.37], [0.02, 15.29, 10.48], [0.77, 11.65, 10.72], [2.42, 18.06, 10.84], [1.64, 14.17, 10.98], [0.81, 16.94, 11.32], [1.61, 19.61, 11.71], [3.27, 12.18, 12.02], [4.87, 18.57, 12.08], [4.11, 14.77, 12.26], [0.01, 11.09, 12.52], [3.25, 17.55, 12.63], [2.45, 13.82, 12.81], [4.09, 20.17, 12.99], [0.82, 12.78, 13.28], [1.63, 15.39, 13.64], [0.82, 18.15, 13.93], [0.0, 14.38, 14.1], [4.09, 10.61, 14.28], [2.45, 17.07, 14.42], [3.27, 13.37, 14.57], [4.91, 19.75, 14.75], [4.09, 15.99, 14.92], [3.27, 18.74, 15.21], [1.63, 11.2, 15.56], [0.82, 13.96, 15.86], [0.0, 10.19, 16.03], [1.63, 16.58, 16.21], [2.45, 12.88, 16.35], [0.82, 19.33, 16.5], [4.91, 15.57, 16.67], [4.09, 11.8, 16.85], [3.27, 14.55, 17.14], [4.09, 17.17, 17.49], [3.27, 19.92, 17.78], [2.45, 16.16, 17.96], [1.63, 12.39, 18.14], [-0.0, 18.84, 18.28], [0.82, 15.14, 18.43], [4.91, 11.38, 18.6], [1.64, 17.76, 18.78], [3.27, 10.37, 19.07], [4.09, 12.98, 19.42], [3.27, 15.74, 19.71], [2.45, 11.97, 19.89], [4.09, 18.36, 20.07], [-0.0, 14.66, 20.21], [0.82, 10.96, 20.36], [2.45, 17.34, 20.53], [1.64, 13.58, 20.71], [0.82, 16.33, 21.0], [1.63, 18.89, 21.47], [3.27, 11.58, 21.71], [4.88, 17.88, 21.84], [4.12, 14.2, 22.06], [0.01, 10.49, 22.09], [3.26, 16.92, 22.58], [2.46, 13.2, 22.48], [4.06, 19.53, 22.71], [0.83, 12.13, 22.99], [1.63, 14.79, 23.53], [0.79, 17.55, 23.88], [0.02, 13.74, 23.78], [1.66, 20.18, 23.99], [2.43, 16.45, 24.35], [3.39, 12.71, 24.4], [4.85, 19.23, 24.35], [4.01, 15.31, 24.96], [3.18, 18.18, 25.18], [1.79, 10.47, 25.1], [1.06, 13.21, 25.8], [2.52, 20.01, 25.65], [1.54, 15.97, 26.11], [2.64, 12.0, 26.13], [0.12, 14.72, 26.47], [4.13, 10.71, 26.41], [3.7, 13.35, 27.25], [1.68, 11.02, 27.65], [1.55, 0.59, 44.35], [1.55, 18.36, 43.58], [1.56, 0.59, 41.66], [1.56, 18.36, 40.89], [1.56, 0.6, 38.52], [1.56, 18.37, 37.82], [1.56, 0.6, 35.8], [1.56, 18.37, 35.1], [1.56, 0.59, 32.74], [1.56, 18.36, 31.96], [1.57, 0.59, 30.06], [1.56, 18.37, 29.23], [1.55, 5.67, 44.35], [1.55, 3.13, 43.58], [1.56, 5.67, 41.66], [1.56, 3.13, 40.89], [1.56, 5.68, 38.52], [1.56, 3.14, 37.82], [1.56, 5.68, 35.8], [1.56, 3.14, 35.1], [1.56, 5.69, 32.72], [1.56, 3.13, 32.01], [1.55, 5.66, 30.05], [1.57, 3.12, 29.38], [4.0, 3.13, 44.35], [4.01, 0.6, 43.58], [4.01, 3.13, 41.66], [4.01, 0.59, 40.89], [4.01, 3.14, 38.52], [4.01, 0.6, 37.82], [4.01, 3.14, 35.8], [4.01, 0.6, 35.1], [4.01, 3.14, 32.75], [4.02, 0.6, 31.99], [4.02, 3.1, 29.99], [4.02, 0.51, 29.3], [1.55, 10.75, 44.35], [1.55, 8.21, 43.58], [1.56, 10.75, 41.66], [1.56, 8.21, 40.89], [1.56, 10.75, 38.52], [1.56, 8.22, 37.82], [1.56, 10.76, 35.8], [1.56, 8.22, 35.1], [1.56, 10.75, 32.7], [1.56, 8.23, 31.93], [1.58, 10.79, 29.93], [1.56, 8.18, 29.22], [4.0, 8.21, 44.35], [4.01, 5.67, 43.58], [4.01, 8.21, 41.66], [4.01, 5.67, 40.89], [4.01, 8.21, 38.52], [4.01, 5.68, 37.82], [4.01, 8.22, 35.8], [4.01, 5.68, 35.1], [4.01, 8.22, 32.71], [4.01, 5.67, 31.95], [4.02, 8.2, 30.03], [4.01, 5.68, 29.23], [1.55, 15.82, 44.35], [1.55, 13.29, 43.58], [1.56, 15.82, 41.66], [1.56, 13.28, 40.89], [1.56, 15.83, 38.52], [1.56, 13.29, 37.82], [1.56, 15.83, 35.8], [1.56, 13.29, 35.1], [1.55, 15.82, 32.71], [1.54, 13.28, 31.93], [1.55, 15.87, 30.03], [1.5, 13.4, 29.26], [4.0, 13.28, 44.35], [4.01, 10.75, 43.58], [4.01, 13.28, 41.66], [4.01, 10.75, 40.89], [4.01, 13.29, 38.52], [4.01, 10.75, 37.82], [4.01, 13.29, 35.8], [4.01, 10.75, 35.1], [4.0, 13.29, 32.69], [4.01, 10.76, 31.94], [3.96, 13.3, 29.96], [4.04, 10.73, 29.32], [4.0, 18.36, 44.35], [4.01, 15.82, 43.58], [4.01, 18.36, 41.66], [4.01, 15.82, 40.89], [4.01, 18.37, 38.52], [4.01, 15.83, 37.82], [4.01, 18.37, 35.8], [4.01, 15.83, 35.1], [4.01, 18.35, 32.74], [4.01, 15.81, 31.93], [4.01, 18.35, 30.06], [4.0, 15.87, 29.2]], "relaxed_positions_A": [[3.27, 9.66, 6.85], [1.3, 7.78, 7.76], [3.27, 0.54, 8.11], [4.77, 6.81, 8.41], [2.28, 9.38, 8.46], [3.38, 5.54, 8.75], [2.28, 1.68, 9.08], [3.89, 8.28, 9.15], [0.67, 0.93, 9.36], [1.66, 3.46, 9.62], [0.84, 6.21, 9.97], [0.04, 2.39, 10.37], [1.55, 8.88, 10.37], [2.47, 5.14, 10.48], [3.23, 1.49, 10.72], [4.87, 7.9, 10.84], [4.09, 4.01, 10.98], [3.26, 6.78, 11.32], [4.06, 9.46, 11.71], [0.82, 2.03, 12.02], [2.41, 8.42, 12.08], [1.65, 4.62, 12.26], [2.46, 0.94, 12.52], [0.79, 7.4, 12.63], [0.0, 3.66, 12.81], [1.64, 10.02, 12.99], [3.27, 2.62, 13.28], [4.09, 5.24, 13.64], [3.27, 7.99, 13.93], [2.45, 4.23, 14.1], [1.63, 0.46, 14.28], [0.0, 6.91, 14.42], [0.82, 3.21, 14.57], [2.45, 9.6, 14.75], [1.64, 5.83, 14.92], [0.82, 8.59, 15.21], [4.09, 1.05, 15.56], [3.27, 3.81, 15.86], [2.45, 0.04, 16.03], [4.09, 6.43, 16.21], [0.0, 2.73, 16.35], [3.27, 9.18, 16.5], [2.45, 5.41, 16.67], [1.64, 1.65, 16.85], [0.82, 4.4, 17.14], [1.63, 7.02, 17.49], [0.82, 9.77, 17.78], [0.0, 6.0, 17.96], [4.09, 2.24, 18.14], [2.45, 8.69, 18.28], [3.27, 4.99, 18.43], [2.45, 1.23, 18.6], [4.09, 7.61, 18.78], [0.82, 0.21, 19.07], [1.63, 2.83, 19.42], [0.82, 5.58, 19.71], [0.0, 1.82, 19.89], [1.63, 8.2, 20.07], [2.45, 4.5, 20.21], [3.27, 0.8, 20.36], [4.91, 7.19, 20.53], [4.09, 3.42, 20.71], [3.27, 6.18, 21.0], [4.09, 8.83, 21.32], [0.81, 1.36, 21.65], [2.47, 7.76, 21.8], [1.65, 3.98, 21.98], [2.45, 0.31, 22.13], [0.82, 6.82, 22.28], [0.02, 3.0, 22.5], [1.66, 9.4, 22.56], [3.3, 1.95, 22.88], [4.16, 4.64, 23.22], [3.33, 7.41, 23.59], [2.49, 3.63, 23.72], [4.17, 9.88, 23.9], [0.06, 6.27, 24.09], [0.91, 2.48, 24.24], [2.48, 9.0, 24.2], [1.73, 5.26, 24.43], [0.9, 7.95, 24.95], [4.25, 0.4, 25.48], [3.48, 3.09, 25.23], [0.28, 9.64, 25.55], [4.11, 5.81, 25.82], [0.18, 2.21, 26.11], [2.98, 4.49, 26.5], [1.62, 0.92, 26.7], [1.27, 3.81, 26.5], [3.94, 3.06, 27.58], [0.82, 19.81, 6.85], [3.75, 17.94, 7.76], [0.82, 10.7, 8.11], [2.31, 16.96, 8.41], [4.73, 19.53, 8.46], [0.93, 15.69, 8.75], [4.74, 11.83, 9.08], [1.44, 18.43, 9.15], [3.12, 11.08, 9.36], [4.11, 13.61, 9.62], [3.29, 16.36, 9.97], [2.49, 12.54, 10.37], [4.0, 19.03, 10.37], [0.02, 15.29, 10.48], [0.77, 11.65, 10.72], [2.42, 18.06, 10.84], [1.64, 14.17, 10.98], [0.81, 16.94, 11.32], [1.61, 19.61, 11.71], [3.27, 12.18, 12.02], [4.87, 18.57, 12.08], [4.11, 14.77, 12.26], [0.01, 11.09, 12.52], [3.25, 17.55, 12.63], [2.45, 13.82, 12.81], [4.09, 20.17, 12.99], [0.82, 12.78, 13.28], [1.63, 15.39, 13.64], [0.82, 18.15, 13.93], [0.0, 14.38, 14.1], [4.09, 10.61, 14.28], [2.45, 17.07, 14.42], [3.27, 13.37, 14.57], [4.91, 19.75, 14.75], [4.09, 15.99, 14.92], [3.27, 18.74, 15.21], [1.63, 11.2, 15.56], [0.82, 13.96, 15.86], [0.0, 10.19, 16.03], [1.63, 16.58, 16.21], [2.45, 12.88, 16.35], [0.82, 19.33, 16.5], [4.91, 15.57, 16.67], [4.09, 11.8, 16.85], [3.27, 14.55, 17.14], [4.09, 17.17, 17.49], [3.27, 19.92, 17.78], [2.45, 16.16, 17.96], [1.63, 12.39, 18.14], [0.0, 18.84, 18.28], [0.82, 15.14, 18.43], [4.91, 11.38, 18.6], [1.64, 17.76, 18.78], [3.27, 10.37, 19.07], [4.09, 12.98, 19.42], [3.27, 15.74, 19.71], [2.45, 11.97, 19.89], [4.09, 18.36, 20.07], [0.0, 14.66, 20.21], [0.82, 10.96, 20.36], [2.45, 17.34, 20.53], [1.64, 13.58, 20.71], [0.82, 16.33, 21.0], [1.63, 18.92, 21.4], [3.28, 11.58, 21.68], [4.9, 17.88, 21.9], [4.11, 14.21, 22.03], [0.01, 10.48, 22.13], [3.26, 16.93, 22.49], [2.48, 13.17, 22.57], [4.09, 19.54, 22.68], [0.81, 12.16, 22.94], [1.64, 14.8, 23.44], [0.82, 17.56, 23.78], [0.04, 13.7, 23.91], [1.7, 20.13, 23.98], [2.45, 16.44, 24.3], [3.33, 12.72, 24.4], [4.86, 19.22, 24.36], [4.04, 15.33, 24.88], [3.24, 18.16, 25.11], [1.77, 10.56, 25.0], [1.01, 13.29, 25.68], [2.58, 19.95, 25.71], [1.54, 16.01, 26.02], [2.56, 12.06, 26.19], [0.1, 14.77, 26.52], [4.07, 10.79, 26.32], [3.72, 13.42, 27.17], [1.55, 10.9, 27.5], [1.52, 0.61, 44.04], [1.52, 18.38, 43.27], [1.52, 0.61, 41.35], [1.52, 18.37, 40.58], [1.52, 0.61, 38.21], [1.52, 18.38, 37.51], [1.52, 0.62, 35.49], [1.52, 18.38, 34.79], [1.54, 0.6, 32.53], [1.54, 18.38, 31.89], [1.56, 0.62, 29.9], [1.56, 18.39, 29.11], [1.52, 5.68, 44.04], [1.52, 3.15, 43.27], [1.52, 5.68, 41.35], [1.52, 3.15, 40.58], [1.52, 5.69, 38.21], [1.52, 3.15, 37.51], [1.52, 5.69, 35.49], [1.52, 3.15, 34.79], [1.51, 5.7, 32.56], [1.52, 3.15, 31.96], [1.49, 5.69, 29.95], [1.52, 3.15, 29.32], [3.97, 3.15, 44.04], [3.97, 0.61, 43.27], [3.97, 3.15, 41.35], [3.97, 0.61, 40.58], [3.97, 3.15, 38.21], [3.97, 0.62, 37.51], [3.98, 3.16, 35.49], [3.97, 0.62, 34.79], [3.98, 3.15, 32.57], [3.99, 0.62, 31.91], [3.97, 3.14, 29.89], [4.01, 0.57, 29.15], [1.52, 10.76, 44.04], [1.52, 8.22, 43.27], [1.52, 10.76, 41.35], [1.52, 8.22, 40.58], [1.52, 10.77, 38.21], [1.52, 8.23, 37.51], [1.52, 10.77, 35.49], [1.52, 8.23, 34.79], [1.51, 10.78, 32.53], [1.51, 8.25, 31.9], [1.5, 10.79, 29.81], [1.5, 8.2, 29.15], [3.97, 8.22, 44.04], [3.97, 5.69, 43.27], [3.97, 8.22, 41.35], [3.97, 5.68, 40.58], [3.97, 8.23, 38.21], [3.97, 5.69, 37.51], [3.98, 8.23, 35.49], [3.97, 5.69, 34.79], [3.96, 8.24, 32.54], [3.96, 5.69, 31.93], [3.95, 8.23, 29.93], [3.94, 5.71, 29.18], [1.52, 15.84, 44.04], [1.52, 13.3, 43.27], [1.52, 15.84, 41.35], [1.52, 13.3, 40.58], [1.52, 15.84, 38.21], [1.52, 13.31, 37.51], [1.52, 15.85, 35.49], [1.52, 13.31, 34.79], [1.53, 15.84, 32.52], [1.51, 13.3, 31.86], [1.55, 15.88, 29.89], [1.48, 13.39, 29.13], [3.97, 13.3, 44.04], [3.97, 10.76, 43.27], [3.97, 13.3, 41.35], [3.97, 10.76, 40.58], [3.97, 13.3, 38.21], [3.97, 10.77, 37.51], [3.98, 13.31, 35.49], [3.97, 10.77, 34.79], [3.97, 13.31, 32.5], [3.97, 10.78, 31.9], [3.94, 13.32, 29.81], [3.96, 10.76, 29.27], [3.97, 18.38, 44.04], [3.97, 15.84, 43.27], [3.97, 18.38, 41.35], [3.97, 15.84, 40.58], [3.97, 18.38, 38.21], [3.97, 15.84, 37.51], [3.98, 18.38, 35.49], [3.97, 15.84, 34.79], [3.99, 18.38, 32.53], [3.98, 15.84, 31.87], [4.01, 18.39, 29.91], [4.0, 15.9, 29.09]], "largest_force_eV_per_A": 0.037}, "notes_on_the_results": {"warnings": ["The joined cell has rearranged, moving an atom of F in Li₂ZrF₆ by 1.5 Å, and another search could end elsewhere."]}, "run_times": ["structure search with the learned potential PET-MAD and D3 (276 atoms): 546 s on 16 vCPUs (AMD EPYC).", "r²SCAN+rVV10 potentials and edges of a bulk crystal in our DFT code (9 atoms): 6 s on 16 vCPUs (AMD EPYC).", "HSE06 band edges of a bulk crystal in our DFT code (9 atoms): 6 s on 16 vCPUs (AMD EPYC).", "r²SCAN+rVV10 relaxation of a slab in our DFT code, 3 runs (96 to 276 atoms): 180 to 3,851 s each on 16 vCPUs (AMD EPYC, Intel Xeon).", "r²SCAN+rVV10 single point of a slab in our DFT code (276 atoms): 659 s on 60 vCPUs (Intel Xeon).", "r²SCAN+rVV10 single point of a slab in our DFT code, 2 runs (96 to 180 atoms): 206 to 223 s each on 16 vCPUs (Intel Xeon)."]}